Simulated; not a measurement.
{"series": "Selective deposition: HfCl₄ [hafnium tetrachloride] on a layer of Si(nBu)(OH)₃ [butyltrihydroxysilane] on each surface", "what_changes": "the surface", "about": "These values are gathered from the members' own records, and the series may have further members that aren't given here. A pair of members is compared in the methods that have both. The methods disagree on it if two put it in opposite orders, each by more than any stated margin, and it's otherwise too close to tell if one is within that margin. Signs are counted likewise. A percentage is null where the mean size is within the margin. Agreement between methods doesn't show that they're right.", "quantities": [{"quantity": "the whole precursor's adsorption energy on the full layer, in eV", "methods_and_checks": ["Plane-wave PAW DFT on slabs in the DFT code. Learned potentials proposed the structures, r²SCAN+rVV10 converged them, and any other method is a single point on those. Energies have no zero-point terms. Each member has the fastest of its searched reactions, by transition-state theory at 250 °C and 10 Pa, so the sort can change along the series. A product can fall back until its by-product leaves, or until a further step uses it up, which is assumed to take a second. An H atom that splits off an arriving molecule on a metal is assumed not to return. The layer is one packing in a small periodic cell, on an ideal slab, and a missing molecule repeats in every cell. A real layer has a range of gaps, and boundaries and dirt, and can spread aside to make room. A co-reactant can also change it, as by hydrolysing a silane's remaining ligands. So these numbers don't say whether a real film grows. No barrier in a layer has been checked against a measurement. Forty cases on layers were searched again, from another seed and with twice the effort. In r²SCAN+rVV10, 76 bound states moved by 0.06 eV on average (5% of the binding), and three were lower by 0.2 to 0.9 eV. 126 reactions' tops moved by 0.15 eV (13% of their mean distance from the gas's level): 12 were lower by 0.2 to 1.3 eV, and 14 higher by 0.2 to 1.0. So the fastest rate at 250 °C moved over a hundredfold on 17 of 75 faces. Both searches share their potentials and their rules for sites, and can miss the same path. These are calculated steps on ideal slabs, and no forecast of whether or where a film grows, even where the methods agree. A rule that we built on such steps called 22 of 50 published cases of selective deposition rightly (44%), where always saying “no selectivity” gets 25."], "members": [{"member": "amorphous HfO₂ with 6.7 OH per nm²", "r²SCAN+rVV10": -0.57, "rev-vdW-DF2": -0.45, "optB88-vdW": -0.7, "HSE06-D3(BJ)": -0.64, "ωB97M-V": -0.67}, {"member": "amorphous SiO₂ with 4.1 OH per nm²", "r²SCAN+rVV10": -1.63, "rev-vdW-DF2": -1.34, "optB88-vdW": -1.62, "HSE06-D3(BJ)": -1.61, "ωB97M-V": -1.83}, {"member": "amorphous Si₃N₄ with 4.3 NH₂ and 4.3 NH per nm²", "note": "It binds more strongly beyond a barrier to its entry.", "r²SCAN+rVV10": -1.06, "rev-vdW-DF2": -0.72, "optB88-vdW": -1.03, "HSE06-D3(BJ)": -1.04, "ωB97M-V": -1.37}, {"member": "bare Cu(111)", "r²SCAN+rVV10": -0.32, "rev-vdW-DF2": -0.22, "optB88-vdW": -0.37}, {"member": "bare Ru(0001)", "r²SCAN+rVV10": -0.37, "rev-vdW-DF2": -0.32, "optB88-vdW": -0.49}, {"member": "bare W(110)", "r²SCAN+rVV10": -0.38, "rev-vdW-DF2": -0.35, "optB88-vdW": -0.54}], "agreement": {"margin": 0.1, "all methods": {"on_each_member's_sign": {"agree": 6, "disagree": 0}, "on_each_pair's_order": {"agree": 11, "disagree": 0, "too_close_to_tell": 4}}, "rev-vdW-DF2 against r²SCAN+rVV10": {"on_each_member's_sign": {"agree": 6, "disagree": 0}, "on_each_pair's_order": {"agree": 11, "disagree": 0, "too_close_to_tell": 4}, "mean_difference": 0.155, "mean_absolute_difference_as_percent_of_the_mean_size": 21.5, "mean_absolute_difference_in_changes_between_members_as_percent_of_their_mean_size": 26.0}, "optB88-vdW against r²SCAN+rVV10": {"on_each_member's_sign": {"agree": 6, "disagree": 0}, "on_each_pair's_order": {"agree": 12, "disagree": 0, "too_close_to_tell": 3}, "mean_difference": -0.07, "mean_absolute_difference_as_percent_of_the_mean_size": 11.5, "mean_absolute_difference_in_changes_between_members_as_percent_of_their_mean_size": 16.3}, "HSE06-D3(BJ) against r²SCAN+rVV10": {"on_each_member's_sign": {"agree": 3, "disagree": 0}, "on_each_pair's_order": {"agree": 3, "disagree": 0}, "mean_difference": -0.01, "mean_absolute_difference_as_percent_of_the_mean_size": 3.4, "mean_absolute_difference_in_changes_between_members_as_percent_of_their_mean_size": 8.5}, "ωB97M-V against r²SCAN+rVV10": {"on_each_member's_sign": {"agree": 3, "disagree": 0}, "on_each_pair's_order": {"agree": 3, "disagree": 0}, "mean_difference": -0.203, "mean_absolute_difference_as_percent_of_the_mean_size": 18.7, "mean_absolute_difference_in_changes_between_members_as_percent_of_their_mean_size": 19.8}}}, {"quantity": "the energy of the fastest reaction's top on the full layer, from the reactants, in eV"}, {"quantity": "the whole precursor's adsorption energy on the layer with one molecule missing, in eV", "methods_and_checks": ["Plane-wave PAW DFT on slabs in the DFT code. Learned potentials proposed the structures, r²SCAN+rVV10 converged them, and any other method is a single point on those. Energies have no zero-point terms. Each member has the fastest of its searched reactions, by transition-state theory at 250 °C and 10 Pa, so the sort can change along the series. A product can fall back until its by-product leaves, or until a further step uses it up, which is assumed to take a second. An H atom that splits off an arriving molecule on a metal is assumed not to return. The layer is one packing in a small periodic cell, on an ideal slab, and a missing molecule repeats in every cell. A real layer has a range of gaps, and boundaries and dirt, and can spread aside to make room. A co-reactant can also change it, as by hydrolysing a silane's remaining ligands. So these numbers don't say whether a real film grows. No barrier in a layer has been checked against a measurement. Forty cases on layers were searched again, from another seed and with twice the effort. In r²SCAN+rVV10, 76 bound states moved by 0.06 eV on average (5% of the binding), and three were lower by 0.2 to 0.9 eV. 126 reactions' tops moved by 0.15 eV (13% of their mean distance from the gas's level): 12 were lower by 0.2 to 1.3 eV, and 14 higher by 0.2 to 1.0. So the fastest rate at 250 °C moved over a hundredfold on 17 of 75 faces. Both searches share their potentials and their rules for sites, and can miss the same path. These are calculated steps on ideal slabs, and no forecast of whether or where a film grows, even where the methods agree. A rule that we built on such steps called 22 of 50 published cases of selective deposition rightly (44%), where always saying “no selectivity” gets 25."], "members": [{"member": "amorphous HfO₂ with 6.7 OH per nm²", "r²SCAN+rVV10": -1.6, "rev-vdW-DF2": -1.36, "optB88-vdW": -1.63, "HSE06-D3(BJ)": -1.69, "ωB97M-V": -1.77}, {"member": "amorphous SiO₂ with 4.1 OH per nm²", "r²SCAN+rVV10": -1.66, "rev-vdW-DF2": -1.39, "optB88-vdW": -1.7, "HSE06-D3(BJ)": -1.75, "ωB97M-V": -1.77}, {"member": "amorphous Si₃N₄ with 4.3 NH₂ and 4.3 NH per nm²", "r²SCAN+rVV10": -1.75, "rev-vdW-DF2": -1.47, "optB88-vdW": -1.74, "HSE06-D3(BJ)": -1.89, "ωB97M-V": -1.95}, {"member": "bare Ru(0001)", "note": "It binds more strongly beyond a barrier to its entry.", "r²SCAN+rVV10": -0.47, "rev-vdW-DF2": -0.35, "optB88-vdW": -0.58}, {"member": "bare W(110)", "r²SCAN+rVV10": -0.4, "rev-vdW-DF2": -0.32, "optB88-vdW": -0.54}], "agreement": {"margin": 0.1, "all methods": {"on_each_member's_sign": {"agree": 5, "disagree": 0}, "on_each_pair's_order": {"agree": 7, "disagree": 0, "too_close_to_tell": 3}}, "rev-vdW-DF2 against r²SCAN+rVV10": {"on_each_member's_sign": {"agree": 5, "disagree": 0}, "on_each_pair's_order": {"agree": 7, "disagree": 0, "too_close_to_tell": 3}, "mean_difference": 0.198, "mean_absolute_difference_as_percent_of_the_mean_size": 16.8, "mean_absolute_difference_in_changes_between_members_as_percent_of_their_mean_size": 14.1}, "optB88-vdW against r²SCAN+rVV10": {"on_each_member's_sign": {"agree": 5, "disagree": 0}, "on_each_pair's_order": {"agree": 7, "disagree": 0, "too_close_to_tell": 3}, "mean_difference": -0.062, "mean_absolute_difference_as_percent_of_the_mean_size": 5.6, "mean_absolute_difference_in_changes_between_members_as_percent_of_their_mean_size": 9.8}, "HSE06-D3(BJ) against r²SCAN+rVV10": {"on_each_member's_sign": {"agree": 3, "disagree": 0}, "on_each_pair's_order": {"agree": 1, "disagree": 0, "too_close_to_tell": 2}, "mean_difference": -0.107, "mean_absolute_difference_as_percent_of_the_mean_size": 6.4, "mean_absolute_difference_in_changes_between_members_as_percent_of_their_mean_size": null}, "ωB97M-V against r²SCAN+rVV10": {"on_each_member's_sign": {"agree": 3, "disagree": 0}, "on_each_pair's_order": {"agree": 1, "disagree": 0, "too_close_to_tell": 2}, "mean_absolute_difference_as_percent_of_the_mean_size": 9.6, "mean_absolute_difference_in_changes_between_members_as_percent_of_their_mean_size": null}}}, {"quantity": "the energy of the fastest reaction's top on the layer with one molecule missing, from the reactants, in eV"}]}